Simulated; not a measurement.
{"material": "Fm-3m TbTe(100) on P6₃cm GdInO₃(10-10)", "family": "metals on semiconductors and insulators", "design": {"substrate": "GdInO3", "film": "TbTe", "fit": 1}, "method": "One abrupt interface between two stoichiometric slabs in vacuum, at 0 K, with the film strained to the substrate. Indices are on the axes of each space group's standard setting. Each crystal was relaxed beforehand in r²SCAN+rVV10 in VASP. The learned potential PET-MAD ranked its faces and endings, and with D3 chose the arrangement, and but for magnetic metals and some other magnets set the film's thinning and inner displacements and each slab's far face, which DFT holds as they are. r²SCAN+rVV10 in our DFT code (PAW, 480 eV, dipole correction) relaxed up to 6 Å on each side of the interface, and the same atoms of each slab alone, for up to three pairs of endings. The values are those of the pair with the highest work of separation less the cost of its two cuts, which is the potential's less what the bare slabs gain in DFT. Band edges are those of the unstrained bulk crystals in HSE06, plus any spin–orbit shift from r²SCAN in VASP, lined up by the atoms' potentials in each slab's middle, and followed to the interface along any field there.", "check_against_measurements": {"summary": "The barriers were compared with published measurements on 249 pairs, whatever face was measured and with a pair's two barriers related by its measured gap, and were 0.45 eV off for electrons and 0.53 for holes (root mean square), with the largest misses on wide gaps. Their differences between two substrates under one metal beat predicting none, though for electrons only narrowly without the gaps of over 5 eV, but those between two metals on one substrate didn't: they were 0.44 eV off against 0.38, though 70% of those measured at 0.2 eV or more had the right sign. The works were compared with those of 62 pairs, mostly from liquid drops on ceramics or glass and then raised by 28% (the median by which the solid metals' calculated surface energies exceed their liquids' measured surface tensions), and were 0.76 J/m² too high on average, most of all on nitrides, SiC and diamond, and their differences were worse than predicting none (1.04 against 0.54 J/m²). The dipole is unchecked. Where two metals' barriers were calculated to differ by 0.65 eV or more, the measured difference was typically a third of that, so a ranking of metals is the calculation's, and may not hold in real contacts. The 25 electron barriers that were calculated at 0.6 eV or less, with 1.5 eV or more for holes, were 0.5 eV too low on average. About a fifth of the library was added after this comparison: most of its magnets, ordered alloys and semimetals, every crystal of over 24 atoms, and those with Pr, Nd or a noble gas. Eleven electron barriers with those metals, seven of them Cr's, were then 0.77 eV off, or 0.43 without Cr on BN, which was 2.2 eV too low. Three more were stopped unfinished.", "properties": {"electron barrier": {"bar": "missed, with an error in a change of substrate of 0.63 eV, against a bar of 0.40 and 1.31 for predicting no change", "least_change_taken_as_resolved": "0.65 eV"}, "hole barrier": {"bar": "missed, with an error in a change of substrate of 0.80 eV, against a bar of 0.40 and 1.71 for predicting no change", "least_change_taken_as_resolved": "0.8 eV"}}, "failed": {"a barrier's change between two metals on one substrate": "an error of 0.44 eV, against a bar of 0.40 and 0.38 for predicting no change", "work of separation": "an error in a change of 1.04 J/m², against a bar of 0.45 and 0.54 for predicting no change"}}, "known_limit": "Against measurements of liquid metals on crystals with a gap, this method's works of separation did worse than predicting no change. They are those of ideal, clean faces, and can be many times the measured ones, above all on diamond, SiC and nitrides. Where our DFT code holds a lanthanide's 4f shell in the core, it uses pslibrary's PAW files with an added f projector. That projector was set by agreement with VASP, so a repeat in VASP isn't wholly independent.", "warnings": ["The 4f electrons of Gd and Tb are held in the core, as for a trivalent atom, by pslibrary's PAW files with an added f projector that was set by agreement with VASP.", "Only those faces of GdInO₃ that have small cells were tried, so it may have one of lower energy.", "Nothing tests how far the two crystals would react in time, or whether this interface could be grown. Other faces, endings or oxygen contents can give very different values."], "caution": "Some of these results are doubtful; see the notes after them.", "substrate": {"formula": "GdInO3", "space_group": "P6_3cm", "lattice_lengths_A": [6.323, 6.323, 12.297], "face": "(10-10)", "cells_in_the_ending": 1, "outer_planes_before_relaxing": "Gd₂In₂O₄, O₂ at 0.3 Å, Gd₂In₂O₄ at 1.9 Å, O₂ at 2.1 Å", "on_the_relaxed_bare_face": "each element's outermost atom lies at a depth of 0.0 Å for O, 0.2 Å for In and 0.3 Å for Gd", "hse06_gap_eV": 3.54, "r2scan_rvv10_gap_without_spin_orbit_coupling_eV": 2.57, "spin_orbit_coupling_included": true, "bare_ionisation_energy_eV": 6.38, "bare_electron_affinity_eV": 2.83}, "film": {"formula": "TbTe", "space_group": "Fm-3m", "lattice_lengths_A": [6.145, 6.145, 6.145], "face": "(100)", "cells_in_the_ending": 1, "outer_planes_before_relaxing": "TbTe, TbTe at 3.1 Å", "on_the_relaxed_bare_face": "each element's outermost atom lies at a depth of 0.0 Å for Te and 0.7 Å for Tb", "note": "The lattice lengths are the unstrained crystal's, and the bare levels the strained film's.", "bare_work_function_eV": 3.23}, "fit": "4 cells of TbTe(100) on 1 of GdInO₃(10-10), with [001] along [1-210], in 77.8 Å² and 152 atoms; the film is strained by +2.9% and +0.1% in the plane and −0.1% along its normal", "values": {"electron_barrier_eV": 0.01, "hole_barrier_eV": 3.54, "work_of_separation_J_per_m2": 2.55, "shortest_distance_across_A": 2.08, "interface_dipole_eV": 0.39}, "standard_errors": {"work_of_separation_J_per_m2": 0.04, "electron_barrier_eV": 0.2, "hole_barrier_eV": 0.2, "interface_dipole_eV": 0.2}, "definitions": {"electron_barrier_eV": "The substrate's conduction edge less the Fermi level.", "hole_barrier_eV": "The Fermi level less the substrate's valence edge.", "work_of_separation_J_per_m2": "The energy to part the interface into two relaxed slabs, with the film still strained.", "shortest_distance_across_A": "The shortest distance between an atom of the substrate and one of the film.", "interface_dipole_eV": "How far joining raises the film's levels against the substrate's, from where a common vacuum level puts them.", "standard_errors": "Rough allowances for tied endings, a field in a slab, charge in r²SCAN's bands or a semimetal's gap on the k-mesh. They aren't statistical, and leave out the method's own error."}, "search": ["the learned potential PET-MAD, with D3's dispersion, relaxed 30 placings of 3 pairs of endings, and has a work of separation of 2.57 J/m² for this one", "GdInO₃ ends, before relaxing and in one cell of its face, in Gd₂In₂O₄, O₂ at 0.3 Å, Gd₂In₂O₄ at 1.9 Å, O₂ at 2.1 Å", "TbTe ends, before relaxing and in one cell of its face, in TbTe, TbTe at 3.1 Å", "the potential has no spin, and was given Y in place of Gd and Y in place of Tb"], "other_endings": ["in the same DFT with GdInO₃ ending in Gd₂In₂O₄, O₂ at 0.3 Å, Gd₂In₂O₆ at 2.0 Å, which ranks 0.05 J/m² behind: electron barrier −0.05 eV, hole barrier 3.59 eV, dipole +0.43 eV and work of separation 2.49 J/m², with a bare ionisation energy of 6.39 eV for GdInO₃ and Tb–O nearest across (its joined cell's furthest atom, of O, moved 2.17 Å; less sure, for charge in r²SCAN's own bands, a negative barrier, a rearranged joined cell and the start of a reaction or of mixing)", "in the same DFT with GdInO₃ ending in Gd₂In₂O₆, Gd₂In₂O₄ at 1.8 Å, O₂ at 2.0 Å, which ranks 0.07 J/m² behind: electron barrier −0.04 eV, hole barrier 3.58 eV, dipole +0.44 eV and work of separation 2.47 J/m², with a bare ionisation energy of 6.37 eV for GdInO₃ and Tb–O nearest across (its joined cell's furthest atom, of O, moved 2.06 Å; less sure, for charge in r²SCAN's own bands, a negative barrier, a rearranged joined cell and the start of a reaction or of mixing)", "another pair of endings ties with the first, in this ranking or in the potential's alone, so its values could have come first"], "bonding": "shortest distance across 2.08 Å (Tb–O, the film's atom first); contacts within 1.17 times their covalent radii and 0.7 Å of both atoms' shortest: Tb–O 10.3 per nm² at 2.08–2.22 Å, Te–Gd 2.6 per nm² at 3.25 Å", "structure": {"cell_A": [[6.323, 0.0, 0.0], [0.0, 12.297, 0.0], [0.0, 0.0, 46.08]], "symbols": "Gd Gd In In O O O O O O O O Gd Gd O O In In O O O O In In Gd Gd O O O O Gd Gd In In O O O O O O O O Gd Gd O O In In O O O O In In Gd Gd O O O O Gd Gd In In O O O O O O O O Gd Gd O O In In O O O O In In Gd Gd O O O O Gd Gd In In O O O O O O O O Gd Gd O O In In O O O O In In Gd Gd O O O O Tb Te Tb Te Tb Te Tb Te Tb Te Tb Te Tb Te Tb Te Tb Te Tb Te Tb Te Tb Te Tb Te Tb Te Tb Te Tb Te", "substrate_atoms": 120, "positions_from_the_learned_potential_A": [[6.29, 0.13, 7.06], [0.04, 6.28, 7.06], [4.5, 9.04, 6.97], [1.83, 2.89, 6.97], [0.22, 8.54, 6.81], [6.11, 2.39, 6.81], [4.56, 11.05, 6.8], [1.76, 4.9, 6.8], [4.18, 7.03, 6.95], [2.15, 0.88, 6.95], [0.98, 11.14, 8.5], [5.35, 4.99, 8.5], [3.15, 11.88, 8.57], [3.17, 5.74, 8.57], [3.19, 9.4, 8.65], [3.13, 3.25, 8.65], [1.13, 9.02, 8.6], [5.19, 2.87, 8.61], [1.17, 6.9, 8.85], [5.15, 0.75, 8.85], [2.02, 0.76, 10.29], [4.3, 6.91, 10.29], [2.09, 2.85, 10.46], [4.24, 9.0, 10.46], [6.32, 5.7, 10.49], [6.32, 11.85, 10.49], [6.3, 3.18, 10.41], [0.02, 9.33, 10.41], [2.18, 4.95, 10.6], [4.14, 11.1, 10.6], [3.16, 0.02, 12.25], [3.16, 6.17, 12.25], [1.05, 8.99, 12.25], [5.27, 2.84, 12.25], [3.16, 8.61, 12.25], [3.16, 2.46, 12.25], [1.23, 11.08, 12.25], [5.09, 4.93, 12.25], [0.87, 6.91, 12.25], [5.45, 0.76, 12.25], [4.13, 11.08, 13.92], [2.2, 4.93, 13.92], [6.32, 11.86, 14.07], [6.32, 5.71, 14.07], [6.32, 9.32, 14.07], [6.32, 3.18, 14.07], [4.22, 8.99, 14.07], [2.11, 2.84, 14.07], [4.31, 6.91, 14.23], [2.02, 0.76, 14.23], [5.18, 0.76, 15.74], [1.15, 6.91, 15.74], [5.27, 2.84, 15.9], [1.05, 8.99, 15.9], [3.16, 5.71, 15.9], [3.16, 11.86, 15.9], [3.16, 3.18, 15.9], [3.16, 9.32, 15.9], [5.36, 4.93, 16.05], [0.97, 11.08, 16.05], [6.32, 0.02, 17.72], [6.32, 6.17, 17.72], [4.21, 8.99, 17.72], [2.11, 2.84, 17.72], [6.32, 8.61, 17.72], [6.32, 2.46, 17.72], [4.39, 11.08, 17.72], [1.93, 4.93, 17.72], [4.03, 6.91, 17.72], [2.29, 0.76, 17.72], [0.97, 11.08, 19.4], [5.36, 4.93, 19.4], [3.16, 11.86, 19.55], [3.16, 5.71, 19.55], [3.16, 9.32, 19.55], [3.16, 3.18, 19.55], [1.05, 8.99, 19.55], [5.27, 2.84, 19.55], [1.15, 6.91, 19.71], [5.18, 0.76, 19.71], [2.02, 0.76, 21.21], [4.31, 6.91, 21.21], [2.11, 2.84, 21.37], [4.22, 8.99, 21.37], [0.0, 5.71, 21.37], [0.0, 11.86, 21.37], [0.0, 3.18, 21.37], [0.0, 9.32, 21.37], [2.2, 4.93, 21.53], [4.13, 11.08, 21.53], [3.15, 0.04, 23.1], [3.17, 6.19, 23.1], [1.04, 8.98, 23.18], [5.28, 2.83, 23.18], [3.16, 8.61, 23.19], [3.17, 2.46, 23.19], [1.24, 11.08, 23.18], [5.09, 4.93, 23.18], [0.87, 6.89, 23.22], [5.45, 0.74, 23.22], [4.13, 11.14, 24.88], [2.2, 4.99, 24.88], [0.03, 11.84, 24.91], [6.29, 5.69, 24.91], [6.28, 9.33, 25.04], [0.05, 3.18, 25.03], [4.12, 9.0, 25.12], [2.21, 2.85, 25.11], [4.35, 6.89, 25.09], [1.98, 0.75, 25.09], [5.31, 0.71, 26.77], [1.02, 6.86, 26.77], [4.84, 2.82, 26.51], [1.48, 8.96, 26.51], [3.12, 5.87, 26.61], [3.21, 12.02, 26.61], [1.91, 4.47, 27.99], [4.42, 10.63, 28.0], [5.19, 4.97, 26.97], [1.14, 11.12, 26.97], [6.32, 3.23, 38.71], [3.16, 3.23, 39.28], [3.17, 3.22, 36.17], [0.0, 3.22, 35.8], [6.12, 3.16, 32.8], [3.0, 3.26, 32.83], [2.77, 3.45, 29.54], [5.92, 2.83, 29.76], [6.32, 9.38, 38.71], [3.16, 9.38, 39.28], [3.17, 9.37, 36.17], [0.0, 9.37, 35.8], [0.21, 9.31, 32.8], [3.34, 9.41, 32.83], [3.56, 9.61, 29.54], [0.4, 8.98, 29.76], [3.16, 6.3, 38.71], [6.32, 6.3, 39.28], [0.01, 6.3, 36.17], [3.17, 6.3, 35.8], [3.3, 6.32, 32.83], [0.11, 6.24, 32.95], [0.19, 5.77, 28.42], [3.62, 6.5, 29.82], [3.16, 0.15, 38.71], [6.32, 0.15, 39.28], [0.01, 0.15, 36.17], [3.17, 0.15, 35.8], [3.01, 0.17, 32.83], [6.21, 0.09, 32.95], [6.15, 11.92, 28.42], [2.7, 0.35, 29.82]], "relaxed_positions_A": [[6.29, 0.13, 7.06], [0.04, 6.28, 7.06], [4.5, 9.04, 6.97], [1.83, 2.89, 6.97], [0.22, 8.54, 6.81], [6.11, 2.39, 6.81], [4.56, 11.05, 6.8], [1.76, 4.9, 6.8], [4.18, 7.03, 6.95], [2.15, 0.88, 6.95], [0.98, 11.14, 8.5], [5.35, 4.99, 8.5], [3.15, 11.88, 8.57], [3.17, 5.74, 8.57], [3.19, 9.4, 8.65], [3.13, 3.25, 8.65], [1.13, 9.02, 8.6], [5.19, 2.87, 8.61], [1.17, 6.9, 8.85], [5.15, 0.75, 8.85], [2.02, 0.76, 10.29], [4.3, 6.91, 10.29], [2.09, 2.85, 10.46], [4.24, 9.0, 10.46], [6.32, 5.7, 10.49], [6.32, 11.85, 10.49], [6.3, 3.18, 10.41], [0.02, 9.33, 10.41], [2.18, 4.95, 10.6], [4.14, 11.1, 10.6], [3.16, 0.02, 12.25], [3.16, 6.17, 12.25], [1.05, 8.99, 12.25], [5.27, 2.84, 12.25], [3.16, 8.61, 12.25], [3.16, 2.46, 12.25], [1.23, 11.08, 12.25], [5.09, 4.93, 12.25], [0.87, 6.91, 12.25], [5.45, 0.76, 12.25], [4.13, 11.08, 13.92], [2.2, 4.93, 13.92], [6.32, 11.86, 14.07], [6.32, 5.71, 14.07], [6.32, 9.32, 14.07], [6.32, 3.18, 14.07], [4.22, 8.99, 14.07], [2.11, 2.84, 14.07], [4.31, 6.91, 14.23], [2.02, 0.76, 14.23], [5.18, 0.76, 15.74], [1.15, 6.91, 15.74], [5.27, 2.84, 15.9], [1.05, 8.99, 15.9], [3.16, 5.71, 15.9], [3.16, 11.86, 15.9], [3.16, 3.18, 15.9], [3.16, 9.32, 15.9], [5.36, 4.93, 16.05], [0.97, 11.08, 16.05], [6.32, 0.02, 17.72], [6.32, 6.17, 17.72], [4.21, 8.99, 17.72], [2.11, 2.84, 17.72], [6.32, 8.61, 17.72], [6.32, 2.46, 17.72], [4.39, 11.08, 17.72], [1.93, 4.93, 17.72], [4.03, 6.91, 17.72], [2.29, 0.76, 17.72], [0.97, 11.08, 19.4], [5.36, 4.93, 19.4], [3.16, 11.86, 19.55], [3.16, 5.71, 19.55], [3.16, 9.32, 19.55], [3.16, 3.18, 19.55], [1.05, 8.99, 19.55], [5.27, 2.84, 19.55], [1.15, 6.91, 19.71], [5.18, 0.76, 19.71], [2.02, 0.76, 21.21], [4.31, 6.91, 21.21], [2.11, 2.84, 21.37], [4.22, 8.99, 21.37], [0.0, 5.71, 21.37], [0.0, 11.86, 21.37], [0.0, 3.18, 21.37], [0.0, 9.32, 21.37], [2.2, 4.93, 21.53], [4.13, 11.08, 21.53], [3.15, 0.06, 23.14], [3.17, 6.21, 23.14], [1.04, 8.98, 23.23], [5.29, 2.83, 23.23], [3.17, 8.63, 23.19], [3.16, 2.48, 23.19], [1.23, 11.07, 23.19], [5.09, 4.92, 23.19], [0.87, 6.9, 23.23], [5.45, 0.75, 23.23], [4.1, 11.15, 24.92], [2.23, 5.0, 24.92], [0.03, 11.82, 24.99], [6.3, 5.67, 24.99], [6.29, 9.35, 25.09], [0.03, 3.2, 25.09], [4.12, 9.02, 25.14], [2.2, 2.87, 25.14], [4.36, 6.91, 25.09], [1.96, 0.77, 25.09], [5.35, 0.71, 26.82], [0.98, 6.86, 26.82], [4.81, 2.83, 26.63], [1.51, 8.97, 26.63], [3.11, 5.94, 26.69], [3.21, 12.09, 26.69], [1.9, 4.45, 27.97], [4.42, 10.59, 27.97], [5.18, 4.99, 27.02], [1.14, 11.14, 27.02], [6.31, 3.2, 38.71], [3.15, 3.2, 39.28], [3.16, 3.19, 36.17], [-0.0, 3.2, 35.8], [6.22, 3.2, 32.75], [3.08, 3.24, 32.86], [2.78, 3.4, 29.53], [5.95, 2.8, 29.74], [6.31, 9.35, 38.71], [3.15, 9.35, 39.28], [3.16, 9.34, 36.17], [-0.0, 9.34, 35.8], [0.11, 9.35, 32.75], [3.25, 9.39, 32.86], [3.54, 9.55, 29.53], [0.37, 8.94, 29.74], [3.15, 6.28, 38.71], [6.31, 6.28, 39.28], [-0.0, 6.27, 36.17], [3.16, 6.27, 35.8], [3.2, 6.31, 32.83], [0.05, 6.27, 32.92], [0.2, 5.75, 28.51], [3.58, 6.45, 29.86], [3.15, 0.13, 38.71], [6.31, 0.13, 39.28], [-0.0, 0.12, 36.17], [3.16, 0.12, 35.8], [3.12, 0.16, 32.83], [6.28, 0.12, 32.92], [6.12, 11.9, 28.51], [2.75, 0.3, 29.86]], "largest_force_eV_per_A": 0.042}, "notes_on_the_results": {"warnings": ["The Fermi level has reached r²SCAN's own conduction band, whose carriers hold it back, so the barriers are less sure. The edges are read just behind the relaxed atoms.", "The joined cell has rearranged, moving an atom of O in GdInO₃ by 2.1 Å and an atom of Tb in TbTe by 1.4 Å, and another search could end elsewhere.", "The crystals have begun to react or mix, and the values include that. These atoms have lost at least half of their shortest bonds to their own crystal, and are bonded to the other: 2 O of GdInO₃ (from In to Tb)."]}, "run_times": ["structure search with the learned potential PET-MAD and D3 (152 atoms): 496 s on 16 vCPUs (AMD EPYC).", "r²SCAN+rVV10 potentials and edges of a bulk crystal in our DFT code (30 atoms): 11 s on 16 vCPUs (AMD EPYC).", "HSE06 band edges of a bulk crystal in our DFT code (30 atoms): 59 s on 60 vCPUs (AMD EPYC).", "r²SCAN+rVV10 relaxation of a slab in our DFT code, 6 runs (120 to 152 atoms): 936 to 5,463 s each on 16 vCPUs (Intel Xeon).", "r²SCAN+rVV10 single point of a slab in our DFT code, 3 runs (152 atoms): 456 to 974 s each on 60 vCPUs (AMD EPYC, Intel Xeon).", "r²SCAN+rVV10 single point of a slab in our DFT code, 3 runs (120 atoms): 886 to 1,434 s each on 16 vCPUs (Intel Xeon).", "r²SCAN+rVV10 relaxation of a slab in our DFT code (32 atoms): 85 s on 16 vCPUs (Intel Xeon).", "r²SCAN+rVV10 single point of a slab in our DFT code (32 atoms): 55 s on 16 vCPUs (Intel Xeon)."]}